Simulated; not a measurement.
{"material": "Fm-3m PtSn₂(110) on Cmce BaSiN₂(010)", "family": "metals on semiconductors and insulators", "design": {"substrate": "BaSiN2", "film": "PtSn2", "fit": 1}, "method": "One abrupt interface between two stoichiometric slabs in vacuum, at 0 K, with the film strained to the substrate. Indices are on the axes of each space group's standard setting. Each crystal was relaxed beforehand in r²SCAN+rVV10 in VASP. The learned potential PET-MAD ranked its faces and endings, and with D3 chose the arrangement, and but for magnetic metals and some other magnets set the film's thinning and inner displacements and each slab's far face, which DFT holds as they are. r²SCAN+rVV10 in our DFT code (PAW, 480 eV, dipole correction) relaxed up to 6 Å on each side of the interface, and the same atoms of each slab alone, for up to three pairs of endings. The values are those of the pair with the highest work of separation less the cost of its two cuts, which is the potential's less what the bare slabs gain in DFT. Band edges are those of the unstrained bulk crystals in HSE06, plus any spin–orbit shift from r²SCAN in VASP, lined up by the atoms' potentials in each slab's middle, and followed to the interface along any field there.", "check_against_measurements": {"summary": "The barriers were compared with published measurements on 249 pairs, whatever face was measured and with a pair's two barriers related by its measured gap, and were 0.45 eV off for electrons and 0.53 for holes (root mean square), with the largest misses on wide gaps. Their differences between two substrates under one metal beat predicting none, though for electrons only narrowly without the gaps of over 5 eV, but those between two metals on one substrate didn't: they were 0.44 eV off against 0.38, though 70% of those measured at 0.2 eV or more had the right sign. The works were compared with those of 62 pairs, mostly from liquid drops on ceramics or glass and then raised by 28% (the median by which the solid metals' calculated surface energies exceed their liquids' measured surface tensions), and were 0.76 J/m² too high on average, most of all on nitrides, SiC and diamond, and their differences were worse than predicting none (1.04 against 0.54 J/m²). The dipole is unchecked. Where two metals' barriers were calculated to differ by 0.65 eV or more, the measured difference was typically a third of that, so a ranking of metals is the calculation's, and may not hold in real contacts. The 25 electron barriers that were calculated at 0.6 eV or less, with 1.5 eV or more for holes, were 0.5 eV too low on average. About a fifth of the library was added after this comparison: most of its magnets, ordered alloys and semimetals, every crystal of over 24 atoms, and those with Pr, Nd or a noble gas. Eleven electron barriers with those metals, seven of them Cr's, were then 0.77 eV off, or 0.43 without Cr on BN, which was 2.2 eV too low. Three more were stopped unfinished.", "properties": {"electron barrier": {"bar": "missed, with an error in a change of substrate of 0.63 eV, against a bar of 0.40 and 1.31 for predicting no change", "least_change_taken_as_resolved": "0.65 eV"}, "hole barrier": {"bar": "missed, with an error in a change of substrate of 0.80 eV, against a bar of 0.40 and 1.71 for predicting no change", "least_change_taken_as_resolved": "0.8 eV"}}, "failed": {"a barrier's change between two metals on one substrate": "an error of 0.44 eV, against a bar of 0.40 and 0.38 for predicting no change", "work of separation": "an error in a change of 1.04 J/m², against a bar of 0.45 and 0.54 for predicting no change"}}, "known_limit": "Against measurements of liquid metals on crystals with a gap, this method's works of separation did worse than predicting no change. They are those of ideal, clean faces, and can be many times the measured ones, above all on diamond, SiC and nitrides. Our DFT code often warns that a k-mesh, which is shifted off Γ, lacks the crystal's symmetry. For 107 bulk crystals with that warning, the HSE06 gaps were within 0.1 eV of VASP's. Its effect on the slabs is untested.", "warnings": ["Nothing tests how far the two crystals would react in time, or whether this interface could be grown. Other faces, endings or oxygen contents can give very different values."], "caution": "Some of these results are doubtful; see the notes after them.", "substrate": {"formula": "BaSiN2", "space_group": "Cmce", "lattice_lengths_A": [5.599, 11.371, 7.574], "face": "(010)", "cells_in_the_ending": 1, "outer_planes_before_relaxing": "Ba₂, N₄ at 0.7 Å, Si₂ at 1.3 Å, Si₂ at 2.4 Å", "on_the_relaxed_bare_face": "each element's outermost atom lies at a depth of 0.0 Å for Ba, 0.6 Å for N and 1.2 Å for Si", "hse06_gap_eV": 4.14, "r2scan_rvv10_gap_without_spin_orbit_coupling_eV": 3.4, "spin_orbit_coupling_included": true, "bare_ionisation_energy_eV": 2.33, "bare_electron_affinity_eV": -1.81}, "film": {"formula": "PtSn2", "space_group": "Fm-3m", "lattice_lengths_A": [6.455, 6.455, 6.455], "face": "(110)", "cells_in_the_ending": 1, "outer_planes_before_relaxing": "PtSn₂, PtSn₂ at 2.3 Å", "on_the_relaxed_bare_face": "each element's outermost atom lies at a depth of 0.0 Å for Sn and 0.3 Å for Pt", "note": "The lattice lengths are the unstrained crystal's, and the bare levels the strained film's.", "bare_work_function_eV": 4.41}, "fit": "3 cells of PtSn₂(110) on 2 of BaSiN₂(010), with [1-1-2] along [001], in 84.8 Å² and 182 atoms; the film is strained by +0.2% and −4.2% in the plane and +2.5% along its normal", "values": {"electron_barrier_eV": 3.67, "hole_barrier_eV": 0.46, "work_of_separation_J_per_m2": 0.7, "shortest_distance_across_A": 3.37, "interface_dipole_eV": 2.54}, "standard_errors": {"electron_barrier_eV": 0.2, "hole_barrier_eV": 0.2, "interface_dipole_eV": 0.2}, "definitions": {"electron_barrier_eV": "The substrate's conduction edge less the Fermi level.", "hole_barrier_eV": "The Fermi level less the substrate's valence edge.", "work_of_separation_J_per_m2": "The energy to part the interface into two relaxed slabs, with the film still strained.", "shortest_distance_across_A": "The shortest distance between an atom of the substrate and one of the film.", "interface_dipole_eV": "How far joining raises the film's levels against the substrate's, from where a common vacuum level puts them.", "standard_errors": "Rough allowances for tied endings, a field in a slab, charge in r²SCAN's bands or a semimetal's gap on the k-mesh. They aren't statistical, and leave out the method's own error."}, "search": ["the learned potential PET-MAD, with D3's dispersion, relaxed 32 placings, and has a work of separation of 0.76 J/m² for this one", "BaSiN₂ ends, before relaxing and in one cell of its face, in Ba₂, N₄ at 0.7 Å, Si₂ at 1.3 Å, Si₂ at 2.4 Å", "PtSn₂ ends, before relaxing and in one cell of its face, in PtSn₂, PtSn₂ at 2.3 Å"], "other_endings": [], "bonding": "shortest distance across 3.37 Å (Pt–Ba, the film's atom first); contacts within 1.17 times their covalent radii and 0.7 Å of both atoms' shortest: Pt–Ba 3.5 per nm² at 3.37–4.09 Å, Sn–Ba 11.8 per nm² at 3.76–4.04 Å", "structure": {"cell_A": [[0.0, 7.574, 0.0], [-11.199, 0.0, 0.0], [0.0, 0.0, 50.4]], "symbols": "Ba Ba N N N N Si Si Si Si N N N N Ba Ba Ba Ba N N N N Si Si Si Si N N N N Ba Ba Ba Ba N N N N Si Si Si Si N N N N Ba Ba Ba Ba N N N N Si Si Si Si N N N N Ba Ba Ba Ba N N N N Si Si Si Si N N N N Ba Ba Ba Ba N N N N Si Si Si Si N N N N Ba Ba Ba Ba N N N N Si Si Si Si N N N N Ba Ba Ba Ba N N N N Si Si Si Si N N N N Ba Ba Pt Sn Sn Pt Sn Sn Pt Sn Sn Pt Sn Sn Pt Sn Sn Pt Sn Sn Pt Sn Sn Pt Sn Sn Pt Sn Sn Pt Sn Sn Pt Sn Sn Pt Sn Sn Pt Sn Sn Pt Sn Sn Pt Sn Sn Pt Sn Sn Pt Sn Sn Pt Sn Sn", "substrate_atoms": 128, "positions_from_the_learned_potential_A": [[-2.79, 0.37, 7.33], [-5.6, 3.43, 7.33], [-2.8, 3.13, 8.04], [-5.6, 0.67, 8.04], [-4.2, 5.69, 8.13], [-1.4, 5.69, 8.13], [-2.8, 4.82, 8.61], [-5.6, 6.56, 8.61], [-2.8, 2.72, 9.77], [-11.2, 1.09, 9.77], [-1.4, 1.9, 10.33], [-4.2, 1.9, 10.33], [-2.8, 4.39, 10.34], [-5.6, 6.99, 10.34], [-2.8, 7.06, 11.06], [-11.2, 4.32, 11.06], [-5.6, 0.49, 13.01], [-2.8, 3.3, 13.01], [-5.6, 3.18, 13.73], [-2.8, 0.61, 13.73], [-1.4, 5.68, 13.78], [-4.2, 5.68, 13.78], [-5.6, 4.85, 14.32], [-2.8, 6.51, 14.32], [-0.0, 2.72, 15.44], [-2.8, 1.06, 15.44], [-4.2, 1.89, 15.99], [-1.4, 1.89, 15.99], [-5.6, 4.4, 16.04], [-2.8, 6.96, 16.04], [-0.0, 7.08, 16.75], [-2.8, 4.28, 16.75], [-2.8, 0.49, 18.7], [-5.6, 3.3, 18.7], [-2.8, 3.18, 19.41], [-5.6, 0.61, 19.41], [-4.2, 5.68, 19.46], [-1.4, 5.68, 19.46], [-2.8, 4.85, 20.01], [-5.6, 6.51, 20.01], [-2.8, 2.72, 21.13], [-0.0, 1.06, 21.13], [-1.4, 1.89, 21.67], [-4.2, 1.89, 21.67], [-2.8, 4.4, 21.72], [-5.6, 6.96, 21.72], [-2.8, 7.08, 22.44], [-0.0, 4.28, 22.44], [-5.6, 0.52, 24.44], [-2.8, 3.25, 24.43], [-5.61, 3.19, 25.09], [-2.8, 0.58, 25.09], [-1.4, 5.68, 25.07], [-4.2, 5.67, 25.04], [-5.59, 4.88, 25.66], [-2.81, 6.47, 25.66], [-0.0, 2.76, 26.83], [-2.81, 1.0, 26.83], [-4.2, 1.88, 27.27], [-1.41, 1.88, 27.29], [-5.58, 4.46, 27.37], [-2.83, 6.89, 27.37], [-0.01, 7.18, 28.17], [-2.81, 4.12, 28.26], [-8.39, 0.37, 7.33], [-11.19, 3.43, 7.33], [-8.4, 3.13, 8.04], [-0.0, 0.67, 8.04], [-9.8, 5.69, 8.13], [-7.0, 5.69, 8.13], [-8.4, 4.82, 8.61], [-11.2, 6.56, 8.61], [-8.4, 2.72, 9.77], [-5.6, 1.09, 9.77], [-7.0, 1.9, 10.33], [-9.8, 1.9, 10.33], [-8.4, 4.39, 10.34], [-11.2, 6.99, 10.34], [-8.4, 7.06, 11.06], [-5.6, 4.32, 11.06], [-11.2, 0.49, 13.01], [-8.4, 3.3, 13.01], [0.0, 3.18, 13.73], [-8.4, 0.61, 13.73], [-7.0, 5.68, 13.78], [-9.8, 5.68, 13.78], [-11.2, 4.85, 14.32], [-8.4, 6.51, 14.32], [-5.6, 2.72, 15.44], [-8.4, 1.06, 15.44], [-9.8, 1.89, 15.99], [-7.0, 1.89, 15.99], [0.0, 4.4, 16.04], [-8.4, 6.96, 16.04], [-5.6, 7.08, 16.75], [-8.4, 4.28, 16.75], [-8.4, 0.49, 18.7], [-11.2, 3.3, 18.7], [-8.4, 3.18, 19.41], [0.0, 0.61, 19.41], [-9.8, 5.68, 19.46], [-7.0, 5.68, 19.46], [-8.4, 4.85, 20.01], [-11.2, 6.51, 20.01], [-8.4, 2.72, 21.13], [-5.6, 1.06, 21.13], [-7.0, 1.89, 21.67], [-9.8, 1.89, 21.67], [-8.4, 4.4, 21.72], [0.0, 6.96, 21.72], [-8.4, 7.08, 22.44], [-5.6, 4.28, 22.44], [-11.2, 0.52, 24.43], [-8.4, 3.25, 24.42], [-0.01, 3.19, 25.08], [-8.39, 0.58, 25.08], [-7.0, 5.66, 25.06], [-9.8, 5.67, 25.08], [-0.0, 4.87, 25.66], [-8.39, 6.48, 25.66], [-5.6, 2.77, 26.83], [-8.39, 1.01, 26.83], [-9.8, 1.88, 27.26], [-7.0, 1.89, 27.29], [-0.01, 4.44, 27.37], [-8.38, 6.91, 27.37], [-5.61, 7.24, 28.31], [-8.38, 4.17, 28.17], [-0.39, 3.23, 42.82], [-8.79, 3.3, 43.07], [-10.65, 0.64, 43.07], [-0.39, 7.02, 40.58], [-1.36, 1.99, 40.67], [-10.63, 4.47, 40.66], [-0.39, 3.23, 38.32], [-8.81, 3.27, 38.32], [-10.65, 0.67, 38.32], [-0.39, 7.02, 35.98], [-1.34, 2.0, 35.98], [-10.65, 4.45, 35.98], [-0.4, 3.23, 33.71], [-8.82, 3.25, 33.65], [-10.62, 0.69, 33.66], [-0.37, 7.01, 31.52], [-1.32, 2.0, 31.17], [-10.68, 4.43, 31.27], [-4.12, 5.76, 42.82], [-1.32, 5.82, 43.07], [-3.19, 3.17, 43.07], [-4.13, 1.97, 40.58], [-5.09, 4.52, 40.67], [-3.16, 6.99, 40.66], [-4.13, 5.75, 38.32], [-1.34, 5.79, 38.32], [-3.18, 3.19, 38.32], [-4.13, 1.97, 35.98], [-5.07, 4.53, 35.98], [-3.18, 6.98, 35.98], [-4.13, 5.75, 33.71], [-1.37, 5.77, 33.67], [-3.16, 3.19, 33.61], [-4.13, 1.96, 31.44], [-5.09, 4.54, 31.24], [-3.14, 6.95, 31.22], [-7.85, 0.71, 42.82], [-5.06, 0.77, 43.07], [-6.92, 5.69, 43.07], [-7.86, 4.49, 40.58], [-8.82, 7.04, 40.67], [-6.89, 1.94, 40.66], [-7.86, 0.7, 38.32], [-5.07, 0.74, 38.32], [-6.91, 5.72, 38.32], [-7.86, 4.49, 35.98], [-8.81, 7.05, 35.98], [-6.91, 1.93, 35.98], [-7.85, 0.72, 33.7], [-5.09, 0.73, 33.62], [-6.89, 5.75, 33.67], [-7.87, 4.52, 31.5], [-8.77, 7.09, 31.25], [-6.93, 1.93, 31.18]], "relaxed_positions_A": [[-2.79, 0.37, 7.33], [-5.6, 3.43, 7.33], [-2.8, 3.13, 8.04], [-5.6, 0.67, 8.04], [-4.2, 5.69, 8.13], [-1.4, 5.69, 8.13], [-2.8, 4.82, 8.61], [-5.6, 6.56, 8.61], [-2.8, 2.72, 9.77], [-11.2, 1.09, 9.77], [-1.4, 1.9, 10.33], [-4.2, 1.9, 10.33], [-2.8, 4.39, 10.34], [-5.6, 6.99, 10.34], [-2.8, 7.06, 11.06], [-11.2, 4.32, 11.06], [-5.6, 0.49, 13.01], [-2.8, 3.3, 13.01], [-5.6, 3.18, 13.73], [-2.8, 0.61, 13.73], [-1.4, 5.68, 13.78], [-4.2, 5.68, 13.78], [-5.6, 4.85, 14.32], [-2.8, 6.51, 14.32], [0.0, 2.72, 15.44], [-2.8, 1.06, 15.44], [-4.2, 1.89, 15.99], [-1.4, 1.89, 15.99], [-5.6, 4.4, 16.04], [-2.8, 6.96, 16.04], [0.0, 7.08, 16.75], [-2.8, 4.28, 16.75], [-2.8, 0.49, 18.7], [-5.6, 3.3, 18.7], [-2.8, 3.18, 19.41], [-5.6, 0.61, 19.41], [-4.2, 5.68, 19.46], [-1.4, 5.68, 19.46], [-2.8, 4.85, 20.01], [-5.6, 6.51, 20.01], [-2.8, 2.72, 21.13], [0.0, 1.06, 21.13], [-1.4, 1.89, 21.67], [-4.2, 1.89, 21.67], [-2.8, 4.4, 21.72], [-5.6, 6.96, 21.72], [-2.8, 7.08, 22.44], [0.0, 4.28, 22.44], [-5.6, 0.52, 24.41], [-2.8, 3.26, 24.41], [-5.59, 3.2, 25.1], [-2.8, 0.58, 25.1], [-1.4, 5.69, 25.09], [-4.2, 5.68, 25.08], [-5.59, 4.88, 25.68], [-2.8, 6.48, 25.68], [0.0, 2.77, 26.82], [-2.8, 1.01, 26.84], [-4.19, 1.89, 27.27], [-1.4, 1.89, 27.26], [-5.59, 4.45, 27.39], [-2.81, 6.91, 27.39], [-0.0, 7.19, 28.13], [-2.78, 4.16, 28.22], [-8.39, 0.37, 7.33], [-11.19, 3.43, 7.33], [-8.4, 3.13, 8.04], [-0.0, 0.67, 8.04], [-9.8, 5.69, 8.13], [-7.0, 5.69, 8.13], [-8.4, 4.82, 8.61], [-11.2, 6.56, 8.61], [-8.4, 2.72, 9.77], [-5.6, 1.09, 9.77], [-7.0, 1.9, 10.33], [-9.8, 1.9, 10.33], [-8.4, 4.39, 10.34], [-11.2, 6.99, 10.34], [-8.4, 7.06, 11.06], [-5.6, 4.32, 11.06], [-11.2, 0.49, 13.01], [-8.4, 3.3, 13.01], [0.0, 3.18, 13.73], [-8.4, 0.61, 13.73], [-7.0, 5.68, 13.78], [-9.8, 5.68, 13.78], [-11.2, 4.85, 14.32], [-8.4, 6.51, 14.32], [-5.6, 2.72, 15.44], [-8.4, 1.06, 15.44], [-9.8, 1.89, 15.99], [-7.0, 1.89, 15.99], [0.0, 4.4, 16.04], [-8.4, 6.96, 16.04], [-5.6, 7.08, 16.75], [-8.4, 4.28, 16.75], [-8.4, 0.49, 18.7], [-11.2, 3.3, 18.7], [-8.4, 3.18, 19.41], [0.0, 0.61, 19.41], [-9.8, 5.68, 19.46], [-7.0, 5.68, 19.46], [-8.4, 4.85, 20.01], [-11.2, 6.51, 20.01], [-8.4, 2.72, 21.13], [-5.6, 1.06, 21.13], [-7.0, 1.89, 21.67], [-9.8, 1.89, 21.67], [-8.4, 4.4, 21.72], [0.0, 6.96, 21.72], [-8.4, 7.08, 22.44], [-5.6, 4.28, 22.44], [-11.2, 0.53, 24.4], [-8.4, 3.26, 24.4], [-0.01, 3.21, 25.08], [-8.38, 0.58, 25.08], [-7.0, 5.67, 25.09], [-9.8, 5.68, 25.09], [-0.0, 4.88, 25.67], [-8.39, 6.48, 25.67], [-5.59, 2.77, 26.84], [-8.39, 1.01, 26.82], [-9.79, 1.89, 27.22], [-6.99, 1.89, 27.26], [-0.0, 4.45, 27.38], [-8.39, 6.91, 27.38], [-5.61, 7.21, 28.23], [-8.38, 4.17, 28.14], [-0.39, 3.23, 42.76], [-8.8, 3.29, 43.02], [-10.66, 0.64, 43.02], [-0.4, 7.01, 40.52], [-1.37, 1.99, 40.61], [-10.63, 4.46, 40.61], [-0.4, 3.22, 38.26], [-8.81, 3.26, 38.26], [-10.65, 0.66, 38.26], [-0.4, 7.01, 35.93], [-1.35, 2.0, 35.93], [-10.65, 4.45, 35.92], [-0.41, 3.22, 33.66], [-8.86, 3.25, 33.59], [-10.61, 0.67, 33.58], [-0.4, 7.01, 31.47], [-1.36, 2.02, 31.09], [-10.68, 4.39, 31.17], [-4.13, 5.75, 42.76], [-1.33, 5.81, 43.02], [-3.19, 3.16, 43.02], [-4.13, 1.96, 40.52], [-5.1, 4.51, 40.61], [-3.17, 6.99, 40.61], [-4.13, 5.75, 38.26], [-1.35, 5.79, 38.26], [-3.19, 3.19, 38.26], [-4.13, 1.96, 35.93], [-5.08, 4.52, 35.93], [-3.19, 6.97, 35.92], [-4.14, 5.75, 33.65], [-1.39, 5.76, 33.59], [-3.16, 3.18, 33.54], [-4.13, 1.96, 31.39], [-5.13, 4.56, 31.14], [-3.15, 6.93, 31.11], [-7.86, 0.7, 42.76], [-5.06, 0.77, 43.02], [-6.93, 5.69, 43.02], [-7.87, 4.49, 40.52], [-8.83, 7.04, 40.61], [-6.9, 1.94, 40.61], [-7.87, 0.7, 38.26], [-5.08, 0.74, 38.26], [-6.92, 5.71, 38.26], [-7.87, 4.49, 35.93], [-8.81, 7.05, 35.93], [-6.92, 1.92, 35.92], [-7.86, 0.71, 33.66], [-5.11, 0.73, 33.54], [-6.88, 5.73, 33.59], [-7.88, 4.49, 31.47], [-8.8, 7.1, 31.15], [-6.91, 1.9, 31.1]], "largest_force_eV_per_A": 0.017}, "notes_on_the_results": {"warnings": ["Alone, the slab of BaSiN₂ has states deep in its gap, as a face that isn't fully reconstructed does. Its bare levels, the dipole and the work may therefore be far from a real surface's, and so may the line-up where the crystals hardly bond.", "The Fermi level has reached r²SCAN's own valence band, whose carriers hold it back, so the barriers are less sure. The edges are read just behind the relaxed atoms."]}, "run_times": ["structure search with the learned potential PET-MAD and D3 (182 atoms): 263 s on 16 vCPUs (AMD EPYC).", "r²SCAN+rVV10 potentials and edges of a bulk crystal in our DFT code (16 atoms): 5 s on 16 vCPUs (AMD EPYC).", "HSE06 band edges of a bulk crystal in our DFT code (16 atoms): 11 s on 16 vCPUs (Intel Xeon).", "r²SCAN+rVV10 relaxation of a slab in our DFT code, 3 runs (54 to 182 atoms): 64 to 845 s each on 16 vCPUs (AMD EPYC, Intel Xeon).", "r²SCAN+rVV10 single point of a slab in our DFT code (182 atoms): 384 s on 60 vCPUs (AMD EPYC).", "r²SCAN+rVV10 single point of a slab in our DFT code, 2 runs (54 to 128 atoms): 74 to 129 s each on 16 vCPUs (AMD EPYC, Intel Xeon)."]}